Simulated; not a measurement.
{"series": "Ordered monolayers: R = benzyl; bare GaN(10-10); 3.04 molecules per nm²", "what_changes": "the head", "about": "These values are gathered from the members' own records, and the series may have further members that aren't given here. A pair of members is compared in the methods that have both. The methods disagree on it if two put it in opposite orders, each by more than any stated margin, and it's otherwise too close to tell if one is within that margin. Signs are counted likewise. A percentage is null where the mean size is within the margin. Agreement between methods doesn't show that they're right.", "quantities": [{"quantity": "the energy of the equation, per molecule, in eV", "methods_and_checks": ["Plane-wave PAW DFT in VASP 6.6.1, at 0 K with no vibrations. rev-vdW-DF2 relaxed the structures, and r²SCAN+rVV10, optB88-vdW and BEEF-vdW are single points on those. These calculations missed our marks against measured monolayers, as their changes of work function are off by 69 to 87%, mostly too negative, and their energies are unchecked. A second, harder search of 55 random layers found a packing over 0.1 eV lower for 3 of them, by up to 0.3 eV (16%). It moved their changes of work function, which depend strongly on the packing, by about 0.14 eV (12%) on average, and by up to 1.6 eV."], "members": [{"member": "R–COOH → RCOO* + H*", "rev-vdW-DF2": -3.85, "r²SCAN+rVV10": -4.19, "optB88-vdW": -4.14, "BEEF-vdW": -3.55}, {"member": "R–PO(OH)₂ → RPO₃H* + H*", "note": "Protons moved as it relaxed. In each cell the molecules have given 2 to the face, where by the equation they give 1. The values are of the relaxed structure.", "rev-vdW-DF2": -5.54, "r²SCAN+rVV10": -5.99, "optB88-vdW": -5.86, "BEEF-vdW": -5.12}, {"member": "R–SH → RS* + H*", "rev-vdW-DF2": -3.05, "r²SCAN+rVV10": -3.28, "optB88-vdW": -3.27, "BEEF-vdW": -2.74}], "agreement": {"margin": 0.1, "all methods": {"on_each_member's_sign": {"agree": 3, "disagree": 0}, "on_each_pair's_order": {"agree": 3, "disagree": 0}}, "r²SCAN+rVV10 against rev-vdW-DF2": {"on_each_member's_sign": {"agree": 3, "disagree": 0}, "on_each_pair's_order": {"agree": 3, "disagree": 0}, "mean_difference": -0.34, "mean_absolute_difference_as_percent_of_the_mean_size": 8.2, "mean_absolute_difference_in_changes_between_members_as_percent_of_their_mean_size": 8.8}, "optB88-vdW against rev-vdW-DF2": {"on_each_member's_sign": {"agree": 3, "disagree": 0}, "on_each_pair's_order": {"agree": 3, "disagree": 0}, "mean_difference": -0.277, "mean_absolute_difference_as_percent_of_the_mean_size": 6.7, "mean_absolute_difference_in_changes_between_members_as_percent_of_their_mean_size": 4.0}, "BEEF-vdW against rev-vdW-DF2": {"on_each_member's_sign": {"agree": 3, "disagree": 0}, "on_each_pair's_order": {"agree": 3, "disagree": 0}, "mean_difference": 0.343, "mean_absolute_difference_as_percent_of_the_mean_size": 8.3, "mean_absolute_difference_in_changes_between_members_as_percent_of_their_mean_size": 4.8}}}, {"quantity": "the change of work function, in eV", "methods_and_checks": ["Plane-wave PAW DFT in VASP 6.6.1, at 0 K with no vibrations. rev-vdW-DF2 relaxed the structures, and r²SCAN+rVV10, optB88-vdW and BEEF-vdW are single points on those. These calculations missed our marks against measured monolayers, as their changes of work function are off by 69 to 87%, mostly too negative, and their energies are unchecked. A second, harder search of 55 random layers found a packing over 0.1 eV lower for 3 of them, by up to 0.3 eV (16%). It moved their changes of work function, which depend strongly on the packing, by about 0.14 eV (12%) on average, and by up to 1.6 eV."], "members": [{"member": "R–COOH → RCOO* + H*", "rev-vdW-DF2": -1.18, "r²SCAN+rVV10": -1.16, "optB88-vdW": -1.17, "BEEF-vdW": -1.08}, {"member": "R–PO(OH)₂ → RPO₃H* + H*", "note": "Protons moved as it relaxed. In each cell the molecules have given 2 to the face, where by the equation they give 1. The values are of the relaxed structure.", "rev-vdW-DF2": 0.66, "r²SCAN+rVV10": 0.8, "optB88-vdW": 0.69, "BEEF-vdW": 0.84}, {"member": "R–SH → RS* + H*", "rev-vdW-DF2": -1.13, "r²SCAN+rVV10": -1.09, "optB88-vdW": -1.12, "BEEF-vdW": -1.03}], "agreement": {"margin": 0.3, "all methods": {"on_each_member's_sign": {"agree": 3, "disagree": 0}, "on_each_pair's_order": {"agree": 2, "disagree": 0, "too_close_to_tell": 1}}, "r²SCAN+rVV10 against rev-vdW-DF2": {"on_each_member's_sign": {"agree": 3, "disagree": 0}, "on_each_pair's_order": {"agree": 2, "disagree": 0, "too_close_to_tell": 1}, "mean_difference": 0.0667, "mean_absolute_difference_as_percent_of_the_mean_size": 6.7, "mean_absolute_difference_in_changes_between_members_as_percent_of_their_mean_size": 6.5}, "optB88-vdW against rev-vdW-DF2": {"on_each_member's_sign": {"agree": 3, "disagree": 0}, "on_each_pair's_order": {"agree": 2, "disagree": 0, "too_close_to_tell": 1}, "mean_difference": 0.0167, "mean_absolute_difference_as_percent_of_the_mean_size": 1.7, "mean_absolute_difference_in_changes_between_members_as_percent_of_their_mean_size": 1.1}, "BEEF-vdW against rev-vdW-DF2": {"on_each_member's_sign": {"agree": 3, "disagree": 0}, "on_each_pair's_order": {"agree": 2, "disagree": 0, "too_close_to_tell": 1}, "mean_difference": 0.127, "mean_absolute_difference_as_percent_of_the_mean_size": 12.8, "mean_absolute_difference_in_changes_between_members_as_percent_of_their_mean_size": 4.3}}}]}